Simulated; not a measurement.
{"formula": "Fr2SeI4", "space_group": "I4/mmm", "property": "Bader charges", "method": {"name": "r²SCAN+rVV10, with Bader's analysis of the density", "program": "our DFT code", "known_error": "In our tests on over 100 crystals, our DFT code's and VASP's mean charges of an element differed by 0.01 e in the median, and by about 0.3 e at most, in perchlorates, where our DFT code's match a calculation with all the electrons."}, "notes": ["A Bader charge is not an oxidation state: in a salt it's usually smaller, and in an alloy it also counts how the atoms share the space.", "Our own script averages the atoms' charges, and gives any maximum of the density on a bond between two like atoms of a non-metal or metalloid to those atoms.", "The values leave out spin–orbit coupling.", "The remaining notes are on the crystal's structure and ground state.", "Nearly all the compounds of Fr from which the hull is built are copies of like elements' compounds, so a missing competing phase is likelier than usual.", "The gap of a halide in r²SCAN+rVV10 is typically 25 to 35% too narrow, by our tests."], "values": {"mean_charges_e": {"Fr": 0.83, "Se": 0.08, "I": -0.44}, "mean_basin_volumes_Å3": {"Fr": 44.6, "Se": 30.5, "I": 51.5}}, "structure": {"cell": {"a": 8.334, "c": 10.472}, "sites": [["Fr", "4d", 0, 0.5, 0.25], ["Se", "2a", 0, 0, 0], ["I", "8h", 0.2403, 0.2403, 0]], "relaxed_in": "r²SCAN+rVV10", "starting_structure": "a guess, made by putting other elements into another crystal's structure, with its cell estimated from like compounds, by learned potentials and a fit to DFT's volumes"}, "ground_state": {"method": "r²SCAN+rVV10", "program": "our DFT code", "energy_above_hull_meV_per_atom": 64, "magnetic_order": "none"}, "notes_on_the_results": {"notes": ["The basins leave out 10% of the cell, where the density is under 0.001 electrons per bohr³."]}, "run_times": {"this_property": ["Our DFT code, r²SCAN+rVV10 single point with Bader charges (7 atoms, 5×5×5 k-mesh): 44 s on 4 vCPUs (Intel Xeon)."]}}